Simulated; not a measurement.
{"formula": "Ca6CoN5", "space_group": "P6_3/mcm", "property": "altermagnetism and spin splitting", "method": {"name": "r²SCAN", "program": "dft", "known_error": "Its classing of a given order agreed with a second analysis for all 137 antiferromagnets in our tests, so it is as sure as the calculated order and structure."}, "notes": ["The remaining notes are on the crystal's structure and ground state.", "r²SCAN can choose the wrong magnetic order, or give one to a crystal that really has none."], "caution": "The crystal's structure or ground state is in some doubt; see the notes after the results.", "values": {"is_altermagnet": false, "largest_spin_moment_within_a_sphere_μB": 2.31}, "structure": {"cell": {"a": 6.234, "c": 12.082}, "sites": [["Ca", "12k", 0.4003, 0, 0.1221], ["Co", "2a", 0, 0, 0.25], ["N", "4d", "1/3", "2/3", 0], ["N", "6g", 0.7085, 0, 0.25]], "relaxed_in": "r²SCAN", "starting_structure": "a guess, made by putting other elements into another crystal's structure, and relaxing or resizing it with learned potentials"}, "ground_state": {"method": "r²SCAN", "program": "dft", "energy_above_hull_meV_per_atom": 0, "magnetic_order": "antiferromagnetic"}, "notes_on_the_results": {"notes": ["In the calculated order, spins are opposed in all of the Co–Co pairs at 6.04 Å and in 2/3 at 6.23 Å. The real crystal's pattern can be another.", "It isn't an altermagnet, since a translation takes one spin's atoms to the other's, which makes the two spins' bands the same at every k-point. None of the orders that were searched is one.", "The remaining notes are on the crystal's structure and ground state.", "Without a U, the gap in r²SCAN of a compound with moments on an open d shell can be several times too narrow."]}}